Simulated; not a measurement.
{"formula": "Ra3SrPo4", "space_group": "Cmmm", "property": "band gap", "method": {"name": "HSE06, without phonons or spin–orbit coupling, but for the values that name the coupling", "program": "dft", "known_error": "We have no test against measurement on compounds of Po or At, and in our tests on 56 of Tl, Pb or Bi, HSE06 without spin–orbit coupling missed the measured gap by 0.5 eV on average, and was usually too wide."}, "notes": ["The change that spin–orbit coupling makes to the gap is from HSE06 made self-consistent with it.", "In our tests on 16 gaps under 4 eV, HSE06 with the coupling was 0.2 eV narrower than measured on average, and it can be 1 eV narrower in an ionic crystal.", "The remaining notes are on the crystal's structure and ground state.", "Nearly all the compounds of Po and Ra from which the hull is built are copies of like elements' compounds, so a missing competing phase is likelier than usual."], "structure": {"cell": {"a": 10.217, "b": 14.443, "c": 5.106}, "sites": [["Ra", "2a", 0, 0, 0], ["Ra", "4f", 0.25, 0.25, 0.5], ["Sr", "2b", 0.5, 0, 0], ["Po", "4h", 0.2629, 0, 0.5], ["Po", "4i", 0, 0.2568, 0]], "relaxed_in": "r²SCAN+rVV10", "starting_structure": "a guess, made by putting other elements into another crystal's structure, with its cell estimated from like compounds, by learned potentials and a fit to DFT's volumes"}, "values": {"band_gap_eV": 2.17, "gap_type": "direct", "valence_top_at": "Γ", "conduction_bottom_at": "Γ", "least_direct_gap_eV": 2.17, "band_gap_with_spin_orbit_eV": 1.36, "least_direct_gap_with_spin_orbit_eV": 1.36}, "ground_state": {"method": "r²SCAN+rVV10", "program": "dft", "energy_above_hull_meV_per_atom": 19, "band_gap_eV": 1.93, "band_gap_with_spin_orbit_eV": 1.19, "magnetic_order": "none"}, "run_times": {"this_property": ["HSE06 single point with band energies (8 atoms, 45 k-points, bands at 2 k-points): 15 s on 32 vCPUs (AMD EPYC).", "HSE06 single point with band energies (8 atoms, 12 k-points, bands at 1 k-point): 12 s on 16 vCPUs (Intel Xeon).", "HSE06+SOC single point with band energies (8 atoms, 12 k-points, bands at 1 k-point): 3.1 min on 32 vCPUs (AMD EPYC).", "Together these used 1.8 vCPU-hours."]}}